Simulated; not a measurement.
{"material": "amorphous Si₇₅Al₁₃Ta₁₂ oxide", "family": "silicate, aluminate and oxynitride glasses", "design": {"Al": 13, "Mg": 0, "Sr": 0, "La": 0, "Y": 0, "Sc": 0, "Ta": 12, "Ti": 0, "nitrogen": 0}, "nominal_atomic_percent": {"Si": 25.04, "Al": 4.34, "Ta": 4.01, "O": 66.61}, "method": "One small cell of this glass, which a learned potential quenched from the melt. r²SCAN in the DFT code relaxed the atoms without spin, in a cell whose volume the potential had set, and HSE06 was run on the result. A gap lies between a cell's highest filled and lowest empty levels at Γ, so tail and defect states count. The formation energy is from the elements' crystals and O₂ and N₂ molecules, with no correction. The quench is many orders of magnitude faster than any real melt's, and the glass has no hydrogen or pores, so a deposited film may be denser or lighter. This composition may crystallise or unmix when it is really melted.", "check_against_measurements": "None of these values has been checked against measurements.", "atoms_in_the_cell": {"Al": 3, "O": 52, "Si": 20, "Ta": 3}, "shows_crystalline_order": false, "formation_energy_ev_per_atom": -2.901, "r2scan_gap_ev": 4.317, "hse06_gap_ev": 5.544, "relaxation": {"converged": true, "steps": 6, "energy_change_ev": -0.125, "largest_force_left_ev_per_angstrom": 0.052}, "structure_from_the_learned_potential": {"cubic_cell_side_angstrom": 10.66, "positions_angstrom": {"Al": [[8.809, 7.191, 9.782], [9.633, 0.869, 4.189], [1.717, 8.386, 6.71]], "O": [[3.13, 5.684, 8.808], [5.216, 5.459, 1.969], [6.092, 3.067, 5.79], [5.312, 8.113, 4.957], [2.41, 7.482, 0.097], [3.451, 1.981, 4.58], [8.712, 8.061, 8.312], [7.994, 5.594, 3.896], [5.851, 9.463, 0.814], [0.047, 1.311, 5.485], [8.129, 7.867, 5.721], [8.424, 5.542, 9.571], [3.159, 4.608, 3.654], [5.765, 4.444, 8.042], [5.53, 1.835, 8.774], [10.354, 7.188, 10.584], [0.596, 8.807, 1.714], [10.012, 4.512, 2.394], [9.24, 5.155, 7.081], [4.698, 7.701, 9.627], [2.139, 3.235, 8.472], [9.987, 1.626, 2.591], [1.296, 5.233, 6.942], [7.833, 3.202, 8.73], [1.478, 10.069, 6.661], [3.732, 4.311, 6.58], [6.783, 7.745, 2.774], [9.596, 9.973, 6.807], [3.319, 4.656, 0.742], [0.68, 2.358, 10.658], [10.632, 7.471, 6.567], [9.689, 7.242, 2.968], [0.317, 1.273, 8.17], [7.233, 7.879, 10.516], [10.491, 5.489, 4.781], [2.406, 8.098, 8.238], [9.836, 9.824, 3.819], [5.911, 5.659, 5.636], [1.869, 2.692, 2.613], [5.886, 9.875, 8.757], [8.162, 1.67, 4.62], [5.812, 3.656, 10.598], [10.326, 3.779, 8.9], [6.949, 0.786, 6.849], [3.575, 9.987, 4.393], [8.582, 9.226, 1.609], [4.53, 2.855, 2.216], [3.627, 7.638, 3.014], [1.386, 6.252, 1.949], [2.66, 7.733, 5.431], [4.37, 0.46, 6.752], [5.731, 0.795, 4.543]], "Si": [[8.912, 4.429, 8.554], [4.221, 0.625, 5.1], [6.235, 3.279, 9.064], [0.957, 7.439, 0.871], [3.321, 2.989, 3.326], [5.825, 8.784, 9.96], [6.814, 1.627, 5.431], [5.654, 0.539, 7.796], [9.863, 8.825, 2.585], [7.11, 8.586, 1.454], [10.572, 5.762, 6.352], [5.365, 4.365, 6.464], [3.155, 7.223, 9.317], [4.826, 4.087, 1.135], [0.224, 0.38, 6.768], [9.556, 5.703, 3.461], [2.596, 4.612, 7.711], [9.203, 8.426, 6.859], [3.775, 8.373, 4.483], [0.732, 2.595, 9.008]], "Ta": [[0.248, 2.921, 1.776], [3.257, 5.926, 2.283], [6.843, 7.002, 4.622]]}}, "structure_relaxed_by_dft": {"cubic_cell_side_angstrom": 10.66, "positions_angstrom": {"Al": [[8.79, 7.182, 9.765], [9.651, 0.895, 4.177], [1.721, 8.401, 6.699]], "O": [[3.157, 5.692, 8.805], [5.129, 5.455, 1.927], [6.065, 3.04, 5.798], [5.302, 8.072, 4.946], [2.401, 7.485, 0.076], [3.47, 1.955, 4.603], [8.678, 8.056, 8.293], [8.011, 5.596, 3.91], [5.853, 9.45, 0.838], [0.046, 1.329, 5.49], [8.119, 7.901, 5.702], [8.385, 5.535, 9.58], [3.17, 4.576, 3.699], [5.747, 4.438, 8.05], [5.53, 1.83, 8.765], [10.341, 7.182, 10.553], [0.603, 8.798, 1.691], [10.034, 4.522, 2.395], [9.234, 5.18, 7.098], [4.694, 7.722, 9.627], [2.132, 3.258, 8.463], [10.016, 1.655, 2.564], [1.299, 5.274, 6.962], [7.818, 3.2, 8.728], [1.478, 10.084, 6.643], [3.735, 4.322, 6.566], [6.819, 7.754, 2.796], [9.588, 9.987, 6.796], [3.215, 4.562, 0.818], [0.687, 2.408, 10.659], [10.623, 7.494, 6.578], [9.7, 7.244, 2.966], [0.323, 1.295, 8.167], [7.232, 7.879, 10.522], [10.496, 5.505, 4.788], [2.407, 8.106, 8.224], [9.848, 9.847, 3.782], [5.955, 5.639, 5.662], [1.895, 2.675, 2.643], [5.907, 9.881, 8.776], [8.17, 1.681, 4.613], [5.76, 3.651, 10.587], [10.311, 3.8, 8.894], [6.977, 0.788, 6.847], [3.577, 9.974, 4.4], [8.593, 9.218, 1.589], [4.552, 2.855, 2.247], [3.64, 7.603, 3.017], [1.378, 6.245, 1.902], [2.648, 7.731, 5.417], [4.405, 0.433, 6.755], [5.755, 0.765, 4.542]], "Si": [[8.885, 4.437, 8.559], [4.252, 0.594, 5.108], [6.221, 3.271, 9.066], [0.946, 7.438, 0.836], [3.35, 2.959, 3.353], [5.832, 8.794, 9.975], [6.827, 1.616, 5.425], [5.686, 0.535, 7.793], [9.877, 8.827, 2.565], [7.118, 8.583, 1.461], [10.561, 5.78, 6.369], [5.373, 4.349, 6.471], [3.151, 7.244, 9.303], [4.763, 4.067, 1.124], [0.225, 0.394, 6.772], [9.566, 5.706, 3.465], [2.605, 4.631, 7.707], [9.191, 8.437, 6.854], [3.767, 8.357, 4.467], [0.726, 2.62, 9.004]], "Ta": [[0.299, 2.952, 1.783], [3.218, 5.88, 2.331], [6.852, 6.989, 4.634]]}}, "run_times": ["a learned potential's quench at 7 K/ps in LAMMPS, 4 melts to a run, 4 runs (399 to 401 atoms): 3,500 to 3,933 s each on 4 vCPUs (AMD EPYC).", "a learned potential's quench of 6 small cells in LAMMPS (78 atoms): 215 s on 4 vCPUs (AMD EPYC).", "r²SCAN relaxation, 6 runs (78 to 83 atoms): 43 to 97 s each on 16 vCPUs (AMD EPYC, Intel Xeon).", "r²SCAN single point, 6 runs (78 to 83 atoms): 6 to 18 s each on 16 vCPUs (AMD EPYC, Intel Xeon).", "HSE06 single point, 6 runs (78 to 83 atoms): 14 to 48 s each on 16 vCPUs (AMD EPYC, Intel Xeon)."]}